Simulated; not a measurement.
{"series": "Core-level shifts of N in β-Ga₂O₃", "what_changes": "its site, its partner and the charge", "about": "These values are gathered from the members' own records, and the series may have further members that aren't given here. A pair of members is compared in the methods that have both. The methods disagree on it if two put it in opposite orders, each by more than any stated margin, and it's otherwise too close to tell if one is within that margin. Signs are counted likewise. A percentage is null where the mean size is within the margin. Agreement between methods doesn't show that they're right.", "quantities": [{"quantity": "its N 1s shift, against the line of N_O(-1) in the same crystal, in eV", "methods_and_checks": ["Each is a ΔSCF shift in VASP, with a whole core hole, on r²SCAN's structure in a cell of 170 sites, and is positive for a higher binding energy. A small v is a vacancy. This method missed its lab check: r²SCAN's shifts of hosts' atoms were a mean 56% off those measured for the same bonds at surfaces, at interfaces and in films, mostly too large at charged defects and too small at neutral ones, and its shifts of guests were 89% off. That of Si–H in silicon had the wrong sign, and no metal's line was checked."], "members": [{"member": "C_O–N_O(+1)", "note": "The N has 1 C at 1.30 Å and 2 Ga at 1.93 to 2.08 Å. The site of O that holds C is of kind 3 of 3, which has 3 Ga at 1.84 to 1.94 Å in the perfect crystal. The site of O that holds N is of kind 3 of 3, which has 3 Ga at 1.84 to 1.94 Å in the perfect crystal.", "r²SCAN": 2.83, "HSE06": 2.84, "PBEsol": 2.66}, {"member": "C_O–N_O(+3)", "note": "The N has 1 C at 1.29 Å and 2 Ga at 1.97 to 2.06 Å. The empty site of O is of kind 3 of 3, which has 3 Ga at 1.84 to 1.94 Å in the perfect crystal. The site of O that holds N is of kind 3 of 3, which has 3 Ga at 1.84 to 1.94 Å in the perfect crystal.", "r²SCAN": 3.61, "HSE06": 3.62, "PBEsol": 3.38}, {"member": "C_O–N_O(-1)", "note": "The N has 1 C at 1.56 Å and 3 Ga at 1.92 to 2.00 Å. The site of O that holds C is of kind 2 of 3, which has 3 Ga at 1.84 to 1.94 Å in the perfect crystal. The site of O that holds N is of kind 2 of 3, which has 3 Ga at 1.84 to 1.94 Å in the perfect crystal.", "r²SCAN": 1.79, "HSE06": 1.8, "PBEsol": 1.7}, {"member": "Cl_O–N_O(0)", "note": "The N has 4 Ga at 1.87 to 1.96 Å. The site of O that holds Cl is of kind 3 of 3, which has 3 Ga at 1.84 to 1.94 Å in the perfect crystal. The site of O that holds N is of kind 1 of 3, which has 4 Ga at 1.87 to 2.07 Å in the perfect crystal.", "r²SCAN": 0.69, "HSE06": 0.71, "PBEsol": 0.66}, {"member": "F_O–N_O(0)", "note": "The N has 4 Ga at 1.88 to 1.97 Å. The site of O that holds F is of kind 3 of 3, which has 3 Ga at 1.84 to 1.94 Å in the perfect crystal. The site of O that holds N is of kind 1 of 3, which has 4 Ga at 1.87 to 2.07 Å in the perfect crystal.", "r²SCAN": 0.75, "HSE06": 0.77, "PBEsol": 0.72}, {"member": "Ge_Ga–N_O(0)", "note": "The N has 1 Ge at 1.79 Å and 3 Ga at 1.98 to 2.03 Å. The site of Ga that holds Ge is of kind 1 of 2, which has 4 O at 1.84 to 1.87 Å in the perfect crystal. The site of O that holds N is of kind 1 of 3, which has 4 Ga at 1.87 to 2.07 Å in the perfect crystal.", "r²SCAN": 0.96, "HSE06": 0.98, "PBEsol": 0.89}, {"member": "Hf_Ga–N_O(0)", "note": "The N has 3 Ga at 1.86 to 2.00 Å and 1 Hf at 2.10 Å. The site of O that holds N is of kind 1 of 3, which has 4 Ga at 1.87 to 2.07 Å in the perfect crystal. The site of Ga that holds Hf is of kind 2 of 2, which has 6 O at 1.94 to 2.07 Å in the perfect crystal.", "r²SCAN": 0.41, "HSE06": 0.43, "PBEsol": 0.36}, {"member": "Mg_Ga–N_O(0)", "note": "The N has 1 O at 1.57 Å, 2 Ga at 1.93 Å and 1 Mg at 2.12 Å. The site of O that holds N is of kind 2 of 3, which has 3 Ga at 1.84 to 1.94 Å in the perfect crystal. The site of Ga that holds Mg is of kind 2 of 2, which has 6 O at 1.94 to 2.07 Å in the perfect crystal.", "r²SCAN": 3.25, "HSE06": 3.39, "PBEsol": 3.01}, {"member": "N_O(+1)", "note": "The N has 1 O at 1.56 Å and 3 Ga at 1.96 to 2.04 Å. The site of O that holds N is of kind 2 of 3, which has 3 Ga at 1.84 to 1.94 Å in the perfect crystal.", "r²SCAN": 4.08, "HSE06": 4.22, "PBEsol": 3.84}, {"member": "N_O–Ga_i(+2)", "note": "The N has 4 Ga at 1.81 to 1.98 Å. The empty site of Ga is of kind 1 of 2, which has 4 O at 1.84 to 1.87 Å in the perfect crystal. The site of O that holds N is of kind 3 of 3, which has 3 Ga at 1.84 to 1.94 Å in the perfect crystal.", "r²SCAN": 2.08, "HSE06": 2.12, "PBEsol": 1.97}, {"member": "N_O–Ga_i(0)", "note": "The N has 4 Ga at 1.88 to 1.98 Å. The site of O that holds N is of kind 2 of 3, which has 3 Ga at 1.84 to 1.94 Å in the perfect crystal.", "r²SCAN": 1.17, "HSE06": 1.19, "PBEsol": 1.1}, {"member": "N_O–H_i(0)", "note": "The N has 1 H at 1.03 Å and 3 Ga at 1.88 to 1.96 Å. The site of O that holds N is of kind 2 of 3, which has 3 Ga at 1.84 to 1.94 Å in the perfect crystal.", "r²SCAN": 1.74, "HSE06": 1.75, "PBEsol": 1.55}, {"member": "N_O–Li_i(0)", "note": "The N has 4 Ga at 1.86 to 1.98 Å. The site of O that holds N is of kind 1 of 3, which has 4 Ga at 1.87 to 2.07 Å in the perfect crystal.", "r²SCAN": 0.56, "HSE06": 0.57, "PBEsol": 0.54}, {"member": "N_O–N_O(+2)", "note": "The N has 1 N at 1.25 Å and 2 Ga at 1.99 to 2.18 Å. The site of O that holds N is of kind 3 of 3, which has 3 Ga at 1.84 to 1.94 Å in the perfect crystal. The site of O that holds N is of kind 3 of 3, which has 3 Ga at 1.84 to 1.94 Å in the perfect crystal. With the hole the lowest empty level lies only 0.04 eV in r²SCAN and 0.04 eV in PBEsol above the highest filled one, at this k-point, and the far atoms feel only part of the charge that they do of a hole in the perfect crystal (62% in PBEsol). So some charge may have fallen towards that hole, or another final state may lie close by, and this shift is less sure.", "r²SCAN": 4.86, "HSE06": 5.15, "PBEsol": 4.46}, {"member": "N_O–N_O(0)", "note": "The N has 1 N at 1.54 Å and 3 Ga at 1.94 to 2.03 Å. The site of O that holds N is of kind 2 of 3, which has 3 Ga at 1.84 to 1.94 Å in the perfect crystal. The site of O that holds N is of kind 2 of 3, which has 3 Ga at 1.84 to 1.94 Å in the perfect crystal.", "r²SCAN": 2.87, "HSE06": 2.92, "PBEsol": 2.74}, {"member": "N_O–S_O(+1)", "note": "The N has 1 S at 1.73 Å and 3 Ga at 1.96 to 2.06 Å. The site of O that holds N is of kind 2 of 3, which has 3 Ga at 1.84 to 1.94 Å in the perfect crystal. The site of O that holds S is of kind 2 of 3, which has 3 Ga at 1.84 to 1.94 Å in the perfect crystal.", "r²SCAN": 3.37, "HSE06": 3.44, "PBEsol": 3.14}, {"member": "N_O–S_O(+3)", "note": "The N has 1 S at 1.62 Å and 3 Ga at 1.95 to 2.26 Å. The empty site of O is of kind 3 of 3, which has 3 Ga at 1.84 to 1.94 Å in the perfect crystal. The site of O that holds N is of kind 3 of 3, which has 3 Ga at 1.84 to 1.94 Å in the perfect crystal.", "r²SCAN": 3.48, "HSE06": 3.5, "PBEsol": 3.24}, {"member": "N_O–S_O(-1)", "note": "The N has 4 Ga at 1.85 to 1.99 Å. The site of O that holds N is of kind 1 of 3, which has 4 Ga at 1.87 to 2.07 Å in the perfect crystal. The site of O that holds S is of kind 3 of 3, which has 3 Ga at 1.84 to 1.94 Å in the perfect crystal.", "r²SCAN": 0.03, "HSE06": 0.04, "PBEsol": 0.03}, {"member": "N_O–Si_Ga(0)", "note": "The N has 1 Si at 1.70 Å and 3 Ga at 1.98 to 2.05 Å. The site of O that holds N is of kind 1 of 3, which has 4 Ga at 1.87 to 2.07 Å in the perfect crystal. The site of Ga that holds Si is of kind 1 of 2, which has 4 O at 1.84 to 1.87 Å in the perfect crystal.", "r²SCAN": 0.66, "HSE06": 0.67, "PBEsol": 0.59}, {"member": "N_O–Sn_Ga(0)", "note": "The N has 3 Ga at 1.87 to 2.00 Å and 1 Sn at 2.06 Å. The site of O that holds N is of kind 1 of 3, which has 4 Ga at 1.87 to 2.07 Å in the perfect crystal. The site of Ga that holds Sn is of kind 2 of 2, which has 6 O at 1.94 to 2.07 Å in the perfect crystal.", "r²SCAN": 0.75, "HSE06": 0.78, "PBEsol": 0.71}, {"member": "N_O–Ti_Ga(0)", "note": "The N has 1 Ti at 1.80 Å and 2 Ga at 1.85 Å. The site of O that holds N is of kind 2 of 3, which has 3 Ga at 1.84 to 1.94 Å in the perfect crystal. The site of Ga that holds Ti is of kind 2 of 2, which has 6 O at 1.94 to 2.07 Å in the perfect crystal.", "r²SCAN": 0.5, "HSE06": 0.52, "PBEsol": 0.42}, {"member": "N_O–Zn_Ga(0)", "note": "The N has 1 O at 1.57 Å, 2 Ga at 1.93 to 2.00 Å and 1 Zn at 2.00 Å. The site of O that holds N is of kind 2 of 3, which has 3 Ga at 1.84 to 1.94 Å in the perfect crystal. The site of Ga that holds Zn is of kind 1 of 2, which has 4 O at 1.84 to 1.87 Å in the perfect crystal.", "r²SCAN": 3.25, "HSE06": 3.38, "PBEsol": 3.04}, {"member": "N_O–Zr_Ga(0)", "note": "The N has 3 Ga at 1.86 to 2.00 Å and 1 Zr at 2.11 Å. The site of O that holds N is of kind 1 of 3, which has 4 Ga at 1.87 to 2.07 Å in the perfect crystal. The site of Ga that holds Zr is of kind 2 of 2, which has 6 O at 1.94 to 2.07 Å in the perfect crystal.", "r²SCAN": 0.39, "HSE06": 0.41, "PBEsol": 0.35}, {"member": "N_O–v_O(+1)", "note": "The N has 4 Ga at 1.89 to 2.02 Å. The empty site of Ga is of kind 1 of 2, which has 4 O at 1.84 to 1.87 Å in the perfect crystal. The empty site of O is of kind 1 of 3, which has 4 Ga at 1.87 to 2.08 Å in the perfect crystal. The site of O that holds N is of kind 1 of 3, which has 4 Ga at 1.87 to 2.08 Å in the perfect crystal.", "r²SCAN": 1.21, "HSE06": 1.24, "PBEsol": 1.17}, {"member": "N_O–v_O(-1)", "note": "The N has 4 Ga at 1.86 to 1.98 Å. The empty site of O is of kind 2 of 3, which has 3 Ga at 1.84 to 1.94 Å in the perfect crystal. The site of O that holds N is of kind 1 of 3, which has 4 Ga at 1.87 to 2.07 Å in the perfect crystal.", "r²SCAN": 0.25, "HSE06": 0.26, "PBEsol": 0.24}, {"member": "N_i(+3)", "note": "The N has 3 O at 1.39 to 1.44 Å and 2 Ga at 2.29 to 2.30 Å. In the search for starts, the same atoms had a lower state as another defect, so this one is metastable.", "r²SCAN": 9.26, "HSE06": 9.41, "PBEsol": 8.83}, {"member": "N_i(-1)", "note": "The N has 1 O at 1.44 Å and 3 Ga at 1.91 to 1.99 Å. The site of O that holds N is of kind 3 of 3, which has 3 Ga at 1.84 to 1.94 Å in the perfect crystal.", "r²SCAN": 2.44, "HSE06": 2.46, "PBEsol": 2.34}], "agreement": {"margin": 0.1, "all methods": {"on_each_member's_sign": {"agree": 26, "disagree": 0, "too_close_to_tell": 1}, "on_each_pair's_order": {"agree": 333, "disagree": 0, "too_close_to_tell": 18}}, "HSE06 against r²SCAN": {"on_each_member's_sign": {"agree": 26, "disagree": 0, "too_close_to_tell": 1}, "on_each_pair's_order": {"agree": 334, "disagree": 0, "too_close_to_tell": 17}, "mean_difference": 0.0493, "mean_absolute_difference_as_percent_of_the_mean_size": 2.3, "mean_absolute_difference_in_changes_between_members_as_percent_of_their_mean_size": 2.9}, "PBEsol against r²SCAN": {"on_each_member's_sign": {"agree": 26, "disagree": 0, "too_close_to_tell": 1}, "on_each_pair's_order": {"agree": 334, "disagree": 0, "too_close_to_tell": 17}, "mean_difference": -0.132, "mean_absolute_difference_as_percent_of_the_mean_size": 6.2, "mean_absolute_difference_in_changes_between_members_as_percent_of_their_mean_size": 6.2}}}]}